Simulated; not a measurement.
{"series": "Wet etching by HO₂⁻, as an oxidant, with 6 further water molecules: Si(SiH₃)–SiH₃, with H or OH on the centre", "what_changes": "the number of OH groups on the centre", "about": "These values are gathered from the members' own records, and the series may have further members that aren't given here. A pair of members is compared in the methods that have both. The methods disagree on it if two put it in opposite orders, each by more than any stated margin, and it's otherwise too close to tell if one is within that margin. Signs are counted likewise. A percentage is null where the mean size is within the margin. Agreement between methods doesn't show that they're right.", "quantities": [{"quantity": "the free-energy barrier at 25 °C, in kJ/mol, as the largest rise from the separate reactants, their complex or an intermediate", "methods_and_checks": ["Each cluster is a free molecule, whose name gives the bond that breaks after a dash, or as atoms 1 and 2 of its SMILES, and one step's rate isn't a film's etch rate. The functionals' values are def2-TZVPD single points by PySCF 2.15.1, in SMD water unless another continuum is named, on B3LYP-D4's structures, which a learned potential proposed, and with B3LYP-D4's vibrations. Any CCSD(T) is Psi4 1.11's DLPNO, with MP2's correction to the basis limit and ωB97M-V's solvation. The separate reactants are the cluster alone, and the etchant with its waters, each at 1 mol/L but for water, which is pure. Every method's barrier is along the path whose top is the lowest found by ωB97M-V, though it may start from a minimum beside that path, and every method's highest free energy is on that same path, which needn't be the lowest by the other methods. These calculations missed their check against measurements. ωB97M-V's barriers are 13 kJ/mol (17%) off on average for molecules in water, and order 49 of 53 clearly different pairs rightly, but its differences are about as far off as the measured ones are large. Against films' etch rates it's 27 kJ/mol (30%) off for Si, Ge and their compounds, and 44 (54%) too low for metals' oxides. It orders only 24 of 35 clear pairs of films rightly, and wrongly makes nitride faster than silica in dilute HF, and Ge slower than Si in H₂O₂.", "In our oxidations by peroxides, ωB97M-V is on average 14 kJ/mol (about 12% of the barrier) above CCSD(T) at 100 highest saddles whose O–O is over 1.7 Å, by up to 49, but on average level with it at 292 shorter ones. So a barrier with a long O–O is probably too high, and its choice between two mechanisms with unlike O–O lengths is unreliable.", "The products' complex is the lowest oxidised form that was found, which may lie further steps beyond the last saddle."], "members": [{"member": "SiH₂(SiH₃)–SiH₃", "note": "Oxidation in several steps.", "ωB97M-V": 70.4, "PBE0-D3(BJ)": 60.1, "r²SCAN-D4": 42.9, "LC-ωPBE-D3(BJ)": 99.7, "ωB97M-V in C-PCM": 59.6}, {"member": "Si(SiH₃)(OH)₂–SiH₃", "note": "Oxidation in several steps.", "ωB97M-V": 33.4, "PBE0-D3(BJ)": 43.5, "r²SCAN-D4": 36.4, "LC-ωPBE-D3(BJ)": 61.9, "ωB97M-V in C-PCM": 37.6}], "agreement": {"margin": 4.0, "all methods": {"on_each_member's_sign": {"agree": 2, "disagree": 0}, "on_each_pair's_order": {"agree": 1, "disagree": 0}}, "PBE0-D3(BJ) against ωB97M-V": {"on_each_member's_sign": {"agree": 2, "disagree": 0}, "on_each_pair's_order": {"agree": 1, "disagree": 0}, "mean_difference": -0.1, "mean_absolute_difference_as_percent_of_the_mean_size": 19.7, "mean_absolute_difference_in_changes_between_members_as_percent_of_their_mean_size": 55.1}, "r²SCAN-D4 against ωB97M-V": {"on_each_member's_sign": {"agree": 2, "disagree": 0}, "on_each_pair's_order": {"agree": 1, "disagree": 0}, "mean_difference": -12.3, "mean_absolute_difference_as_percent_of_the_mean_size": 29.4, "mean_absolute_difference_in_changes_between_members_as_percent_of_their_mean_size": 82.4}, "LC-ωPBE-D3(BJ) against ωB97M-V": {"on_each_member's_sign": {"agree": 2, "disagree": 0}, "on_each_pair's_order": {"agree": 1, "disagree": 0}, "mean_difference": 28.9, "mean_absolute_difference_as_percent_of_the_mean_size": 55.7, "mean_absolute_difference_in_changes_between_members_as_percent_of_their_mean_size": 2.2}, "ωB97M-V in C-PCM against ωB97M-V": {"on_each_member's_sign": {"agree": 2, "disagree": 0}, "on_each_pair's_order": {"agree": 1, "disagree": 0}, "mean_difference": -3.3, "mean_absolute_difference_as_percent_of_the_mean_size": 14.5, "mean_absolute_difference_in_changes_between_members_as_percent_of_their_mean_size": 40.5}}}, {"quantity": "the path's highest free energy above the separate reactants at 25 °C, in kJ/mol", "methods_and_checks": ["Each cluster is a free molecule, whose name gives the bond that breaks after a dash, or as atoms 1 and 2 of its SMILES, and one step's rate isn't a film's etch rate. The functionals' values are def2-TZVPD single points by PySCF 2.15.1, in SMD water unless another continuum is named, on B3LYP-D4's structures, which a learned potential proposed, and with B3LYP-D4's vibrations. Any CCSD(T) is Psi4 1.11's DLPNO, with MP2's correction to the basis limit and ωB97M-V's solvation. The separate reactants are the cluster alone, and the etchant with its waters, each at 1 mol/L but for water, which is pure. Every method's barrier is along the path whose top is the lowest found by ωB97M-V, though it may start from a minimum beside that path, and every method's highest free energy is on that same path, which needn't be the lowest by the other methods. These calculations missed their check against measurements. ωB97M-V's barriers are 13 kJ/mol (17%) off on average for molecules in water, and order 49 of 53 clearly different pairs rightly, but its differences are about as far off as the measured ones are large. Against films' etch rates it's 27 kJ/mol (30%) off for Si, Ge and their compounds, and 44 (54%) too low for metals' oxides. It orders only 24 of 35 clear pairs of films rightly, and wrongly makes nitride faster than silica in dilute HF, and Ge slower than Si in H₂O₂.", "In our oxidations by peroxides, ωB97M-V is on average 14 kJ/mol (about 12% of the barrier) above CCSD(T) at 100 highest saddles whose O–O is over 1.7 Å, by up to 49, but on average level with it at 292 shorter ones. So a barrier with a long O–O is probably too high, and its choice between two mechanisms with unlike O–O lengths is unreliable.", "The products' complex is the lowest oxidised form that was found, which may lie further steps beyond the last saddle."], "members": [{"member": "SiH₂(SiH₃)–SiH₃", "ωB97M-V": 70.4, "PBE0-D3(BJ)": 60.1, "r²SCAN-D4": 42.9, "LC-ωPBE-D3(BJ)": 99.7, "ωB97M-V in C-PCM": 59.6}, {"member": "Si(SiH₃)(OH)₂–SiH₃", "ωB97M-V": 29.1, "PBE0-D3(BJ)": 29.0, "r²SCAN-D4": 22.8, "LC-ωPBE-D3(BJ)": 60.3, "ωB97M-V in C-PCM": 19.8}], "agreement": {"margin": 4.0, "all methods": {"on_each_member's_sign": {"agree": 2, "disagree": 0}, "on_each_pair's_order": {"agree": 1, "disagree": 0}}, "PBE0-D3(BJ) against ωB97M-V": {"on_each_member's_sign": {"agree": 2, "disagree": 0}, "on_each_pair's_order": {"agree": 1, "disagree": 0}, "mean_difference": -5.2, "mean_absolute_difference_as_percent_of_the_mean_size": 10.5, "mean_absolute_difference_in_changes_between_members_as_percent_of_their_mean_size": 24.7}, "r²SCAN-D4 against ωB97M-V": {"on_each_member's_sign": {"agree": 2, "disagree": 0}, "on_each_pair's_order": {"agree": 1, "disagree": 0}, "mean_difference": -16.9, "mean_absolute_difference_as_percent_of_the_mean_size": 34.0, "mean_absolute_difference_in_changes_between_members_as_percent_of_their_mean_size": 51.3}, "LC-ωPBE-D3(BJ) against ωB97M-V": {"on_each_member's_sign": {"agree": 2, "disagree": 0}, "on_each_pair's_order": {"agree": 1, "disagree": 0}, "mean_difference": 30.2, "mean_absolute_difference_as_percent_of_the_mean_size": 60.8, "mean_absolute_difference_in_changes_between_members_as_percent_of_their_mean_size": 4.6}, "ωB97M-V in C-PCM against ωB97M-V": {"on_each_member's_sign": {"agree": 2, "disagree": 0}, "on_each_pair's_order": {"agree": 1, "disagree": 0}, "mean_difference": -10.1, "mean_absolute_difference_as_percent_of_the_mean_size": 20.2, "mean_absolute_difference_in_changes_between_members_as_percent_of_their_mean_size": 3.6}}}]}